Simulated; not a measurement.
{"material": "Cmce BaSiN₂(010) on F-43m AlSb(110)", "family": "junctions of semiconductors and insulators", "design": {"substrate": "AlSb", "film": "BaSiN2", "fit": 1}, "method": "One abrupt interface between two stoichiometric slabs in vacuum, at 0 K, with the film strained to the substrate. Indices are on the axes of each space group's standard setting. Each crystal was relaxed beforehand in r²SCAN+rVV10 in VASP. The learned potential PET-MAD ranked its faces and endings, and with D3 chose the arrangement, and but for magnetic metals and some other magnets set the film's thinning and inner displacements and each slab's far face, which DFT holds as they are. r²SCAN+rVV10 in our DFT code (PAW, 480 eV, dipole correction) relaxed up to 6 Å on each side of the interface, and the same atoms of each slab alone, for up to three pairs of endings. The values are those of the pair with the highest work of separation less the cost of its two cuts, which is the potential's less what the bare slabs gain in DFT. Band edges are those of the unstrained bulk crystals in HSE06, plus any spin–orbit shift from r²SCAN in VASP, lined up by the atoms' potentials in each slab's middle, and followed to the interface along any field there.", "check_against_measurements": {"summary": "The valence offsets were compared with published measurements on 103 pairs, whatever face was measured, and the conduction offsets on 40, many of them derived from measured gaps. They were 0.91 and 0.93 eV off (root mean square). Half of the valence offsets were within 0.38 eV, but 19 missed by over 1 eV, and the worst by 3.9 eV. Sorted afterwards, those with a face that is said to be made neutral by a partly filled plane, or with a warning of a field, did no better than predicting no change, and those with a gap of over 6 eV were about 1.2 eV off. The work and the dipole are unchecked. About a fifth of the library was added after this comparison: most of its magnets, ordered alloys and semimetals, every crystal of over 24 atoms, and those with Pr, Nd or a noble gas.", "properties": {"valence offset": {"bar": "missed, with a mean error in a change of 0.92 eV, against a bar of 0.35 and 1.76 for predicting no change", "least_change_taken_as_resolved": "0.95 eV"}, "conduction offset": {"bar": "missed, with a mean error in a change of 0.70 eV, against a bar of 0.35 and 1.42 for predicting no change", "least_change_taken_as_resolved": "0.95 eV"}}}, "known_limit": "Our DFT code often warns that a k-mesh, which is shifted off Γ, lacks the crystal's symmetry. For 107 bulk crystals with that warning, the HSE06 gaps were within 0.1 eV of VASP's. Its effect on the slabs is untested.", "warnings": ["Nothing tests how far the two crystals would react in time, or whether this interface could be grown. Other faces, endings or oxygen contents can give very different values."], "caution": "Some of these results are doubtful; see the notes after them.", "substrate": {"formula": "AlSb", "space_group": "F-43m", "lattice_lengths_A": [6.165, 6.165, 6.165], "face": "(110)", "cells_in_the_ending": 1, "outer_planes_before_relaxing": "AlSb, AlSb at 2.2 Å", "on_the_relaxed_bare_face": "each element's outermost atom lies at a depth of 0.0 Å for Sb and 0.8 Å for Al", "hse06_gap_eV": 1.55, "r2scan_rvv10_gap_without_spin_orbit_coupling_eV": 1.45, "spin_orbit_coupling_included": true, "bare_ionisation_energy_eV": 5.07, "bare_electron_affinity_eV": 3.51}, "film": {"formula": "BaSiN2", "space_group": "Cmce", "lattice_lengths_A": [5.599, 11.371, 7.574], "face": "(010)", "cells_in_the_ending": 1, "outer_planes_before_relaxing": "Ba₂, N₄ at 0.7 Å, Si₂ at 1.3 Å, Si₂ at 2.4 Å", "on_the_relaxed_bare_face": "each element's outermost atom lies at a depth of 0.0 Å for Ba, 0.7 Å for N and 1.3 Å for Si", "note": "The lattice lengths are the unstrained crystal's, and the bare levels the strained film's.", "hse06_gap_eV": 4.14, "r2scan_rvv10_gap_without_spin_orbit_coupling_eV": 3.4, "spin_orbit_coupling_included": true, "bare_ionisation_energy_eV": 1.98, "bare_electron_affinity_eV": -2.16}, "fit": "2 cells of BaSiN₂(010) on 3 of AlSb(110), with [001] along [1-1-2], in 80.6 Å² and 194 atoms; the film is strained by −0.3% and −4.7% in the plane and +2.5% along its normal", "values": {"valence_offset_eV": 0.57, "conduction_offset_eV": 3.15, "work_of_separation_J_per_m2": 0.4, "shortest_distance_across_A": 3.6, "interface_dipole_eV": -2.52, "alignment": "staggered (type II), with the lower conduction edge in AlSb and the higher valence edge in BaSiN₂"}, "standard_errors": {}, "definitions": {"valence_offset_eV": "The film's valence edge less the substrate's.", "conduction_offset_eV": "The film's conduction edge less the substrate's.", "work_of_separation_J_per_m2": "The energy to part the interface into two relaxed slabs, with the film still strained.", "shortest_distance_across_A": "The shortest distance between an atom of the substrate and one of the film.", "interface_dipole_eV": "How far joining raises the film's levels against the substrate's, from where a common vacuum level puts them."}, "search": ["the learned potential PET-MAD, with D3's dispersion, relaxed 32 placings, and has a work of separation of 0.52 J/m² for this one", "AlSb ends, before relaxing and in one cell of its face, in AlSb, AlSb at 2.2 Å", "BaSiN₂ ends, before relaxing and in one cell of its face, in Ba₂, N₄ at 0.7 Å, Si₂ at 1.3 Å, Si₂ at 2.4 Å"], "other_endings": [], "bonding": "shortest distance across 3.60 Å (Ba–Sb, the film's atom first); contacts within 1.17 times their covalent radii and 0.7 Å of both atoms' shortest: Ba–Sb 5.0 per nm² at 3.60–4.08 Å", "structure": {"cell_A": [[4.359, 6.165, 0.0], [-8.719, 6.165, 0.0], [0.0, 0.0, 60.48]], "symbols": "Al Sb Al Sb Al Sb Al Sb Al Sb Al Sb Al Sb Al Sb Al Sb Al Sb Al Sb Al Sb Al Sb Al Sb Al Sb Al Sb Al Sb Al Sb Al Sb Al Sb Al Sb Al Sb Al Sb Al Sb Al Sb Al Sb Al Sb Al Sb Al Sb Al Sb Al Sb Al Sb Al Sb Ba Ba N N N N Si Si Si Si N N N N Ba Ba Ba Ba N N N N Si Si Si Si N N N N Ba Ba Ba Ba N N N N Si Si Si Si N N N N Ba Ba Ba Ba N N N N Si Si Si Si N N N N Ba Ba Ba Ba N N N N Si Si Si Si N N N N Ba Ba Ba Ba N N N N Si Si Si Si N N N N Ba Ba Ba Ba N N N N Si Si Si Si N N N N Ba Ba Ba Ba N N N N Si Si Si Si N N N N Ba Ba", "substrate_atoms": 66, "positions_from_the_learned_potential_A": [[-4.37, 6.65, 7.46], [-2.18, 7.9, 6.65], [-2.18, 9.22, 8.98], [-4.36, 10.77, 9.11], [-4.36, 6.19, 11.27], [-2.18, 7.74, 11.23], [-2.18, 9.25, 13.43], [-4.36, 10.79, 13.43], [-4.36, 6.17, 15.61], [-2.18, 7.71, 15.61], [-2.18, 9.25, 17.79], [-4.36, 10.79, 17.79], [-4.36, 6.17, 19.97], [-2.18, 7.71, 19.97], [-2.18, 9.25, 22.15], [-4.36, 10.79, 22.15], [-4.36, 6.18, 24.29], [-2.18, 7.72, 24.36], [-2.19, 9.22, 26.56], [-4.35, 10.76, 26.45], [-4.37, 6.59, 28.09], [-2.19, 7.84, 28.88], [-0.01, 0.49, 7.46], [-6.54, 7.9, 6.65], [-6.54, 9.22, 8.98], [0.0, 4.61, 9.11], [-0.0, 0.02, 11.27], [-6.54, 7.74, 11.23], [-6.54, 9.25, 13.43], [0.0, 4.62, 13.43], [0.0, 0.0, 15.61], [-6.54, 7.71, 15.61], [-6.54, 9.25, 17.79], [0.0, 4.62, 17.79], [-8.72, 6.17, 19.97], [-6.54, 7.71, 19.97], [2.18, 3.08, 22.15], [0.0, 4.62, 22.15], [0.0, 0.02, 24.28], [-6.53, 7.72, 24.35], [2.18, 3.09, 26.52], [-0.01, 4.61, 26.45], [0.02, 0.49, 28.02], [-6.53, 7.91, 28.83], [-0.01, 6.65, 7.46], [-2.18, 1.73, 6.65], [-2.18, 3.06, 8.98], [-4.36, 4.61, 9.11], [-0.0, 6.19, 11.27], [-2.18, 1.57, 11.23], [-2.18, 3.08, 13.43], [-4.36, 4.62, 13.43], [0.0, 6.17, 15.61], [-2.18, 1.54, 15.61], [-2.18, 3.08, 17.79], [-4.36, 4.62, 17.79], [0.0, 6.17, 19.97], [-2.18, 1.54, 19.97], [-2.18, 3.08, 22.15], [-4.36, 4.62, 22.15], [-0.01, 6.19, 24.28], [-2.18, 1.55, 24.36], [-2.18, 3.07, 26.56], [-4.37, 4.58, 26.46], [-0.0, 6.63, 28.07], [-2.17, 1.71, 28.9], [-4.38, 6.2, 53.83], [-0.4, 7.21, 53.83], [-2.79, 8.45, 52.95], [-2.0, 4.95, 52.95], [-4.57, 3.62, 52.99], [-6.76, 5.16, 52.99], [-1.81, 9.84, 52.42], [-2.98, 3.56, 52.43], [-3.01, 8.14, 51.22], [-6.13, 8.35, 51.22], [-4.57, 8.24, 50.57], [-2.39, 6.7, 50.57], [-2.03, 9.52, 50.7], [-2.75, 3.88, 50.7], [-4.87, 5.51, 49.88], [-4.28, 10.97, 49.88], [-2.11, 4.78, 47.96], [-2.68, 8.61, 47.95], [-0.58, 6.94, 47.13], [-4.2, 6.45, 47.13], [-6.75, 5.16, 47.22], [-4.58, 3.61, 47.22], [0.39, 8.33, 46.6], [-5.18, 5.06, 46.6], [-5.18, 9.69, 45.42], [-3.97, 6.78, 45.42], [-2.39, 6.7, 44.8], [-4.58, 8.24, 44.79], [0.16, 7.99, 44.88], [-4.94, 5.4, 44.88], [-7.04, 7.06, 44.06], [-2.1, 9.41, 44.06], [-4.29, 6.33, 42.13], [-0.5, 7.06, 42.13], [-2.76, 8.48, 41.31], [-2.02, 4.91, 41.31], [-4.57, 3.62, 41.4], [-6.76, 5.15, 41.39], [-1.79, 9.87, 40.77], [-3.0, 3.52, 40.77], [-3.0, 8.15, 39.59], [-6.15, 8.33, 39.59], [-4.57, 8.24, 38.97], [-2.4, 6.69, 38.97], [-2.02, 9.53, 39.05], [-2.76, 3.86, 39.05], [-4.86, 5.52, 38.23], [-4.28, 10.95, 38.23], [-2.1, 4.81, 36.27], [-2.69, 8.58, 36.27], [-0.57, 6.96, 35.5], [-4.21, 6.43, 35.5], [-6.75, 5.16, 35.65], [-4.58, 3.61, 35.66], [0.41, 8.35, 34.98], [-5.19, 5.04, 34.98], [-5.15, 9.72, 33.79], [-3.98, 6.74, 33.77], [-2.39, 6.7, 33.21], [-4.57, 8.24, 33.24], [0.2, 8.03, 33.26], [-4.96, 5.34, 33.26], [-6.95, 7.21, 32.35], [-2.21, 9.27, 32.3], [-0.02, 3.11, 53.83], [-4.76, 10.29, 53.83], [1.57, 5.37, 52.95], [-6.36, 8.04, 52.95], [-0.21, 0.54, 52.99], [-2.4, 2.08, 52.99], [2.55, 6.76, 52.42], [-7.34, 6.64, 52.43], [1.35, 5.06, 51.22], [-1.77, 5.27, 51.22], [-0.21, 5.16, 50.57], [1.97, 3.62, 50.57], [2.33, 6.44, 50.7], [-7.11, 6.97, 50.7], [-0.51, 2.43, 49.88], [0.08, 7.89, 49.88], [-6.46, 7.87, 47.96], [1.68, 5.52, 47.95], [-4.94, 10.02, 47.13], [0.16, 3.37, 47.13], [-2.4, 2.08, 47.22], [-0.22, 0.53, 47.22], [-3.97, 11.41, 46.6], [-0.82, 1.98, 46.6], [-0.82, 6.61, 45.42], [0.39, 3.7, 45.42], [1.97, 3.61, 44.8], [-0.22, 5.15, 44.79], [-4.2, 11.07, 44.88], [-0.58, 2.32, 44.88], [-2.68, 3.98, 44.06], [2.26, 6.32, 44.06], [0.07, 3.24, 42.13], [-4.86, 10.15, 42.13], [1.6, 5.4, 41.31], [-6.38, 7.99, 41.31], [-0.22, 0.54, 41.4], [-2.4, 2.07, 41.39], [2.57, 6.78, 40.77], [-7.36, 6.61, 40.77], [1.36, 5.06, 39.59], [-1.79, 5.24, 39.59], [-0.21, 5.16, 38.97], [1.96, 3.61, 38.97], [2.34, 6.45, 39.05], [-7.12, 6.94, 39.05], [-0.5, 2.44, 38.23], [0.08, 7.87, 38.23], [-6.45, 7.89, 36.28], [1.66, 5.5, 36.27], [-4.92, 10.05, 35.52], [0.13, 3.35, 35.52], [-2.4, 2.06, 35.68], [-0.22, 0.53, 35.66], [-3.95, 11.44, 34.99], [-0.85, 1.96, 35.0], [-0.8, 6.64, 33.77], [0.36, 3.67, 33.79], [1.96, 3.61, 33.27], [-0.22, 5.15, 33.23], [-4.19, 11.12, 33.27], [-0.64, 2.28, 33.28], [-2.55, 4.12, 32.23], [2.15, 6.18, 32.31]], "relaxed_positions_A": [[-4.37, 6.65, 7.46], [-2.18, 7.9, 6.65], [-2.18, 9.22, 8.98], [-4.36, 10.77, 9.11], [-4.36, 6.19, 11.27], [-2.18, 7.74, 11.23], [-2.18, 9.25, 13.43], [-4.36, 10.79, 13.43], [-4.36, 6.17, 15.61], [-2.18, 7.71, 15.61], [-2.18, 9.25, 17.79], [-4.36, 10.79, 17.79], [-4.36, 6.17, 19.97], [-2.18, 7.71, 19.97], [-2.18, 9.25, 22.15], [-4.36, 10.79, 22.15], [-4.36, 6.17, 24.32], [-2.18, 7.73, 24.36], [-2.19, 9.2, 26.61], [-4.36, 10.78, 26.48], [-4.37, 6.66, 28.1], [-2.19, 7.85, 28.94], [-0.01, 0.49, 7.46], [-6.54, 7.9, 6.65], [-6.54, 9.22, 8.98], [0.0, 4.61, 9.11], [-0.0, 0.02, 11.27], [-6.54, 7.74, 11.23], [-6.54, 9.25, 13.43], [0.0, 4.62, 13.43], [0.0, 0.0, 15.61], [-6.54, 7.71, 15.61], [-6.54, 9.25, 17.79], [0.0, 4.62, 17.79], [-8.72, 6.17, 19.97], [-6.54, 7.71, 19.97], [2.18, 3.08, 22.15], [0.0, 4.62, 22.15], [0.0, 0.01, 24.31], [-6.53, 7.73, 24.35], [2.18, 3.07, 26.55], [-0.01, 4.62, 26.47], [0.0, 0.54, 28.08], [-6.53, 7.94, 28.88], [-0.01, 6.65, 7.46], [-2.18, 1.73, 6.65], [-2.18, 3.06, 8.98], [-4.36, 4.61, 9.11], [-0.0, 6.19, 11.27], [-2.18, 1.57, 11.23], [-2.18, 3.08, 13.43], [-4.36, 4.62, 13.43], [0.0, 6.17, 15.61], [-2.18, 1.54, 15.61], [-2.18, 3.08, 17.79], [-4.36, 4.62, 17.79], [0.0, 6.17, 19.97], [-2.18, 1.54, 19.97], [-2.18, 3.08, 22.15], [-4.36, 4.62, 22.15], [-0.01, 6.18, 24.31], [-2.18, 1.56, 24.36], [-2.18, 3.05, 26.59], [-4.37, 4.59, 26.48], [0.01, 6.67, 28.11], [-2.18, 1.75, 28.95], [-4.38, 6.2, 53.8], [-0.4, 7.21, 53.8], [-2.79, 8.45, 52.92], [-2.0, 4.95, 52.92], [-4.57, 3.62, 52.96], [-6.76, 5.16, 52.96], [-1.81, 9.84, 52.39], [-2.98, 3.56, 52.4], [-3.01, 8.14, 51.19], [-6.13, 8.35, 51.19], [-4.57, 8.24, 50.54], [-2.39, 6.7, 50.54], [-2.03, 9.52, 50.67], [-2.75, 3.88, 50.67], [-4.87, 5.51, 49.85], [-4.28, 10.97, 49.85], [-2.11, 4.78, 47.93], [-2.68, 8.6, 47.92], [-0.58, 6.94, 47.1], [-4.2, 6.45, 47.1], [-6.75, 5.16, 47.19], [-4.58, 3.61, 47.19], [0.39, 8.32, 46.57], [-5.18, 5.06, 46.57], [-5.18, 9.69, 45.39], [-3.97, 6.78, 45.39], [-2.39, 6.7, 44.77], [-4.58, 8.23, 44.76], [0.16, 7.99, 44.85], [-4.94, 5.4, 44.85], [-7.04, 7.06, 44.03], [-2.1, 9.41, 44.03], [-4.29, 6.32, 42.1], [-0.5, 7.06, 42.1], [-2.76, 8.48, 41.28], [-2.02, 4.91, 41.28], [-4.57, 3.62, 41.37], [-6.76, 5.15, 41.36], [-1.79, 9.87, 40.74], [-3.0, 3.52, 40.74], [-3.0, 8.14, 39.56], [-6.15, 8.32, 39.56], [-4.57, 8.24, 38.94], [-2.4, 6.69, 38.94], [-2.02, 9.53, 39.02], [-2.76, 3.86, 39.02], [-4.86, 5.52, 38.2], [-4.28, 10.95, 38.2], [-2.09, 4.82, 36.27], [-2.7, 8.57, 36.26], [-0.57, 6.96, 35.48], [-4.21, 6.41, 35.48], [-6.75, 5.16, 35.59], [-4.58, 3.6, 35.6], [0.41, 8.34, 34.95], [-5.19, 5.04, 34.94], [-5.16, 9.72, 33.76], [-3.98, 6.74, 33.75], [-2.39, 6.69, 33.21], [-4.57, 8.23, 33.25], [0.2, 8.02, 33.23], [-4.95, 5.35, 33.22], [-6.96, 7.19, 32.37], [-2.2, 9.28, 32.33], [-0.02, 3.11, 53.8], [-4.76, 10.29, 53.8], [1.57, 5.37, 52.92], [-6.36, 8.03, 52.92], [-0.21, 0.54, 52.96], [-2.4, 2.08, 52.96], [2.55, 6.76, 52.39], [-7.34, 6.64, 52.4], [1.35, 5.05, 51.19], [-1.77, 5.27, 51.19], [-0.21, 5.16, 50.54], [1.97, 3.62, 50.54], [2.33, 6.44, 50.67], [-7.11, 6.96, 50.67], [-0.51, 2.43, 49.85], [0.08, 7.89, 49.85], [-6.46, 7.87, 47.93], [1.68, 5.52, 47.92], [-4.94, 10.02, 47.1], [0.16, 3.36, 47.1], [-2.4, 2.08, 47.19], [-0.22, 0.53, 47.19], [-3.97, 11.41, 46.57], [-0.82, 1.98, 46.57], [-0.82, 6.6, 45.39], [0.39, 3.7, 45.39], [1.97, 3.61, 44.77], [-0.22, 5.15, 44.76], [-4.2, 11.07, 44.85], [-0.58, 2.31, 44.85], [-2.68, 3.98, 44.03], [2.26, 6.32, 44.03], [0.07, 3.24, 42.1], [-4.86, 10.15, 42.1], [1.6, 5.4, 41.28], [-6.38, 7.99, 41.28], [-0.22, 0.53, 41.37], [-2.4, 2.07, 41.36], [2.57, 6.78, 40.74], [-7.36, 6.6, 40.74], [1.36, 5.06, 39.56], [-1.79, 5.24, 39.56], [-0.21, 5.15, 38.94], [1.96, 3.61, 38.94], [2.34, 6.45, 39.02], [-7.12, 6.94, 39.02], [-0.5, 2.44, 38.2], [0.08, 7.86, 38.2], [-6.44, 7.9, 36.26], [1.66, 5.48, 36.27], [-4.92, 10.05, 35.5], [0.12, 3.35, 35.5], [-2.4, 2.06, 35.63], [-0.21, 0.53, 35.61], [-3.95, 11.43, 34.95], [-0.85, 1.96, 34.96], [-0.79, 6.64, 33.74], [0.35, 3.66, 33.76], [1.96, 3.61, 33.26], [-0.22, 5.15, 33.2], [-4.19, 11.11, 33.24], [-0.63, 2.28, 33.24], [-2.57, 4.1, 32.26], [2.16, 6.19, 32.31]], "largest_force_eV_per_A": 0.019}, "notes_on_the_results": {"warnings": ["The slab of BaSiN₂ carries a field, by which its levels are put 0.13 eV higher at the interface than in its middle. The values are less sure for that.", "Alone, the slab of BaSiN₂ has states deep in its gap, as a face that isn't fully reconstructed does. Its bare levels, the dipole and the work may therefore be far from a real surface's, and so may the line-up where the crystals hardly bond.", "The joined cell has next to no gap in r²SCAN, so the offsets depend on how the states there are filled."]}, "run_times": ["structure search with the learned potential PET-MAD and D3 (194 atoms): 355 s on 16 vCPUs (AMD EPYC).", "r²SCAN+rVV10 potentials and edges of a bulk crystal in our DFT code, 2 runs (2 to 16 atoms): 5 to 8 s each on 16 vCPUs (AMD EPYC).", "HSE06 band edges of a bulk crystal in our DFT code, 2 runs (2 to 16 atoms): 11 to 15 s each on 16 vCPUs (AMD EPYC, Intel Xeon).", "r²SCAN+rVV10 relaxation of a slab in our DFT code, 2 runs (66 to 194 atoms): 43 to 744 s each on 16 vCPUs (AMD EPYC).", "r²SCAN+rVV10 single point of a slab in our DFT code, 2 runs (66 to 194 atoms): 36 to 353 s each on 16 vCPUs (AMD EPYC).", "r²SCAN+rVV10 relaxation of a slab in our DFT code (128 atoms): 153 s on 16 vCPUs (AMD EPYC).", "r²SCAN+rVV10 single point of a slab in our DFT code (128 atoms): 426 s on 16 vCPUs (Intel Xeon)."]}